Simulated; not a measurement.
{"formula": "TlCu6O8Br", "space_group": "Fm-3m", "property": "orbital make-up of the electronic states", "method": {"name": "r²SCAN, with Löwdin's projections of the states", "program": "our DFT code", "known_error": "In our tests on 61 crystals, our DFT code and VASP agreed within 0.05 eV on a centre and 1 point on a share nine times in ten, but another choice of orbitals often changes a share by 10 to 60% of itself, and typically moves a centre by 0.1 eV, or by 0.3 for an early metal's d and 0.7 for a metal's p."}, "notes": ["Our DFT code projects the states on free atoms' orbitals, made orthogonal by Löwdin's method, and our own script averages over energy, so counts and shares are approximate.", "A shell's centre is the mean energy of the middle 80% of its filled states, over all its element's atoms, and its marks are the means around their 10% and 90% points. Its count includes its share of the bonds, so a formally empty shell has one too.", "What a shell has below the lowest energy that is counted, as in the 2s bands of N, O and F, is left out, so its count can be short.", "Energies are from the Fermi level, and states are counted down to −12 eV, or −17 for Tl 6s. A shell may have gaps between its marks, so its centre is a mean and needn't be a level. Weight in a distant band can pull a mark far out, and the centre too.", "Densities of states are of both spins, and are converged to about 5%, except beside narrow peaks and in dips. Those at the Fermi level are averaged over about 0.1 eV, so beside a steep edge they take in its tail.", "The rest of the states lies in shells that aren't named, such as most elements' outer s, or in no orbital, as between the atoms. Most metals' empty p shells aren't projected on, so their neighbours' counts and shares take in part of that weight.", "These states are calculated without spin–orbit coupling, which would split Br 4p and Tl 6p.", "The remaining notes are on the crystal's structure and ground state.", "Without a U, r²SCAN can turn an insulating oxide or halide with moments into a metal.", "r²SCAN can give a metal moments that are too large, or that the real one lacks, and can choose the wrong order."], "caution": "The crystal's structure or ground state is in some doubt; see the notes after the results.", "values": {"filled_shells": {"Tl 6s": {"electrons_per_atom": 0.8, "centre_eV": -5.96, "lower_mark_eV": -7.7, "upper_mark_eV": -2.8}, "Tl 6p": {"electrons_per_atom": 0.7, "centre_eV": -4.39, "lower_mark_eV": -6.4, "upper_mark_eV": -1.5}, "Cu 3d": {"electrons_per_atom": 9.2, "centre_eV": -2.98, "lower_mark_eV": -5.6, "upper_mark_eV": -1.6}, "Br 4p": {"electrons_per_atom": 5.7, "centre_eV": -2.35, "lower_mark_eV": -3.9, "upper_mark_eV": -1.1}, "O 2p": {"electrons_per_atom": 5.0, "centre_eV": -4.17, "lower_mark_eV": -6.6, "upper_mark_eV": -1.2}}, "states_at_the_fermi_level_per_eV_per_atom": 0.15, "mean_states_per_eV_per_atom_in_ranges_from_the_fermi_level": {"−1.5 to 0 eV": 0.54, "−0.3 to 0 eV": 0.32, "0 to 0.3 eV": 0.19, "0 to 1.5 eV": 0.28}, "shares_at_the_fermi_level_percent": {"O 2p": 50, "Cu 3d": 42, "Br 4p": 1, "Tl 6p": 1, "the rest": 6}, "states_at_the_fermi_level_per_eV_per_atom_of_its_element": {"Tl 6s": 0.0, "Tl 6p": 0.015, "Cu 3d": 0.17, "Br 4p": 0.029, "O 2p": 0.15}}, "structure": {"cell": {"a": 9.191}, "sites": [["Tl", "4a", 0, 0, 0], ["Cu", "24d", 0, 0.25, 0.25], ["Br", "4b", 0.5, 0.5, 0.5], ["O", "32f", 0.1453, 0.1453, 0.1453]], "relaxed_in": "r²SCAN", "starting_structure": "a guess, made by putting other elements into a structure that a learned potential had relaxed, and scaling its cell"}, "ground_state": {"method": "r²SCAN", "program": "our DFT code", "energy_above_hull_meV_per_atom": 0, "magnetic_order": "ferrimagnetic", "kind_of_order_is_decided_in_this_method": false}, "notes_on_the_results": {"notes": ["Within 1.5 eV of the Fermi level the density of states, per eV and atom and averaged over about 0.1 eV, is highest (1.22) at −1.30 eV. Within 1.5 eV of the Fermi level it is lowest (0.11) at −0.80 eV.", "The remaining notes are on the crystal's structure and ground state.", "The magnetic order is undecided, since the lowest states are too close to rank with confidence.", "In its magnetic order, a distortion strains the crystal by up to 0.4% and shifts atoms by up to 0.03 Å, which is averaged out in the structure that is given."]}, "run_times": {"this_property": ["Our DFT code, r²SCAN single point with density of states (16 atoms, 7×7×7 k-mesh, 13×13×13 k-mesh for the density of states, spin-polarised): 2.8 min on 16 vCPUs (Intel Xeon)."]}}